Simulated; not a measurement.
{"formula": "Mg2As2O5", "space_group": "P-1", "property": "effective masses", "method": {"name": "r²SCAN without spin–orbit coupling or phonons, as the bare bands' conductivity masses, averaged over each edge's carriers at 300 K", "program": "The DFT code and BoltzTraP2 26.3.1", "known_error": "We have no test on bands as narrow as its holes', whose masses depend strongly on the functional, and whose real carriers often hop as small polarons, while in our tests the electrons' masses of 12 semiconductors were 8% off HSE06's."}, "notes": ["A carrier's mass is the harmonic mean over directions.", "The distance to the next band is the least at one k-point, among the states within 0.1 eV of the edge.", "Coordinates of k are in the reciprocal axes of the conventional cell.", "The remaining notes are on the crystal's structure and ground state.", "The gap in r²SCAN is typically 20 to 30% too narrow, by our tests."], "structure": {"cell": {"a": 6.22, "b": 9.055, "c": 9.217, "alpha": 68.06, "beta": 82.18, "gamma": 79.68}, "sites": [["Mg", "2i", 0.1, 0.4102, 0.1546], ["Mg", "2i", 0.1692, 0.7469, 0.5324], ["Mg", "2i", 0.3433, 0.0923, 0.3711], ["Mg", "2i", 0.3945, 0.6041, 0.8504], ["As", "2i", 0.1149, 0.9637, 0.7506], ["As", "2i", 0.2346, 0.7232, 0.1677], ["As", "2i", 0.2773, 0.2163, 0.9833], ["As", "2i", 0.2914, 0.3879, 0.4892], ["O", "2i", 0.1185, 0.7569, 0.772], ["O", "2i", 0.1199, 0.9576, 0.3616], ["O", "2i", 0.1278, 0.3216, 0.3892], ["O", "2i", 0.1735, 0.4271, 0.9109], ["O", "2i", 0.2283, 0.6096, 0.3799], ["O", "2i", 0.3265, 0.5641, 0.0969], ["O", "2i", 0.334, 0.0047, 0.6049], ["O", "2i", 0.3856, 0.2364, 0.1448], ["O", "2i", 0.4632, 0.6546, 0.6127], ["O", "2i", 0.4879, 0.7955, 0.1491]], "relaxed_in": "r²SCAN", "starting_structure": "a guess, made by putting other elements into another crystal's structure, and relaxing or resizing it with learned potentials"}, "values": {"electron_mass_mₑ": 1.2, "electron_masses_by_direction_mₑ": {"at 13° from [01−1]": 0.65, "at 15° from a": 1.1, "at 9° from [011]": 34}, "electron_density_of_states_mass_mₑ": 2.4, "effective_density_of_conduction_states_at_300_K_per_cm3": 9.3e+19, "conduction_bottom_at": "zone-boundary point k = (0.5, 0, 0.5)", "distance_to_the_next_conduction_band_eV": 0.47, "hole_mass_mₑ": 3.7, "hole_masses_by_direction_mₑ": {"at 9° from c": 2.1, "at 21° from [1−10]": 3.9, "at 12° from [110]": 9.9}, "hole_density_of_states_mass_mₑ": 4.5, "effective_density_of_valence_states_at_300_K_per_cm3": 2.4e+20, "valence_top_at": "zone-boundary point k = (0, 0.5, 0.5)", "distance_to_the_next_valence_band_eV": 0.39}, "ground_state": {"method": "r²SCAN", "program": "dft", "energy_above_hull_meV_per_atom": 0, "magnetic_order": "none"}, "run_times": {"this_property": ["r²SCAN single point with band energies, 6 runs (36 atoms, 24 k-points): from 8 s (bands at 1 k-point) to 77 s (bands at 320 k-points) on 16 vCPUs (AMD EPYC), summing to 4.2 min.", "BoltzTraP2, band interpolation and Boltzmann transport (36 atoms, 4 bands, 577 irreducible k-points): 4 s on 4 vCPUs (AMD EPYC).", "Together these used 68 vCPU-minutes."]}}